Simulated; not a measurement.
{"subject": "Diffusion of Cl in place of Al, with one Al vacancy, along the coincidence interface of Al3Sc(111) with Ti-terminated TiN(111)", "series": ["Vacancies, alone or with a guest, diffusing along the coincidence interface of Al3Sc(111) with Ti-terminated TiN(111), in which the moving element changes", "Diffusion of Cl in place of Al, with one Al vacancy, along interfaces of Al3Sc (L12), in which the liner or cap changes"], "method": "Plane-wave PAW r²SCAN, at a cutoff of 510 eV, with no spin–orbit coupling, zero-point energy, tunnelling or entropy. The periodic cell has 156 sites and one defect, 10.0 Å from its images. Its size is fixed, as are the atoms at its second interface, 14.3 Å away through the Al3Sc and 9.7 Å on the other side. The perfect crystal's cell has 108 sites, and meshes that are about as dense. A learned potential proposed the defect's forms and the hops between them, some of several atoms at once, from 4.5 Å into the Al3Sc, where heights are negative, to 1.0 Å beyond the interface. The guest wasn't tried on the sites of the TiN or inside that, where it may lie lower. An optimiser of ours then relaxed on r²SCAN's forces the forms that might be lowest, and the forms and saddles of the lowest routes, aiming at 0.03 eV/Å, on 4 k-points and with a Gaussian smearing of 0.25 eV. Those runs had no spin. It passed by those of the host's hops that the potential, corrected by the case's DFT results, put about 0.3 eV or more under their route's top. Hops in which atoms pass from site to site in a ring round the cell, or that take an antisite about half its width from the rest of the defect, were left out. Each relaxed hop was traced from end to end, in steps that move no atom by more than about 1 Å, so a short one may have no points but its ends and its top. No frequencies were calculated. Each energy is a single point on 28 k-points, with a search for lower electronic states, extrapolated from a smearing of 0.15 eV. There the program solves a few k-points and interpolates to the rest, and the search's trials take a coarser mesh. The other methods are such single points on r²SCAN's deciding structures, on 28 k-points, scaled to their own volume of Al3Sc: PBEsol (480 eV, lengths × 0.9961) and RPBE (480 eV, lengths × 1.0128). Lengths, charges and moments are r²SCAN's. A route is a chain of hops that carries Cl on without end, at least partly along the named direction, and its migration barrier is its highest point over that defect's lowest form. A guest and its vacancy or extra atom travel together, within about half the cell's width, so routes on which they part are left out. Of the host's atoms only Al was sent from site to site, so forms and routes with antisites weren't sought, though any that turned up count. They could raise or lower the barrier. Each migration barrier counts from the lowest state in its own cell, so where the interface binds the mover it can have a higher one than the crystal and still carry more.", "known_errors": "In random cases without a gap, a second search, twice as hard and on another potential, changed the easiest direction's value by 0.03 eV on average (2% of the mean value), and by over 0.1 eV in 4 of 32, and the other direction's by 0.02 eV on average (1% of the mean value), and by over 0.1 eV in 3 of 32. In tests, mostly of metals' grain boundaries, a new search in a cell of about twice the area changed the easiest direction's value by 0.15 eV on average (8% of the mean value), and by over 0.1 eV in 7 of 12, and the other direction's by 0.13 eV on average (6% of the mean value), and by over 0.1 eV in 3 of 11. One ordered boundary or interface at 0 K isn't a real one, which is more disordered and has many routes. ", "lab_check": "This sort missed its lab check, of activation energies along wires' interfaces. Differences between liners or caps were off by 0.39 eV, or 128% of their measured size. Real liners and caps are often amorphous, and ours are crystals.", "clean_interface": {"method": "r²SCAN", "surface_cells_of_wire_and_partner": [1, 4], "angle_between_their_shortest_lattice_vectors_deg": 0.0, "wire_strain_percent": 0, "partner_principal_strains_percent": [-3.4, -3.4], "wire_thickness_A": 14.3, "partner_thickness_A": 9.7, "wire_atoms_in_a_full_layer": 12, "wire_atoms_added_at_the_interface": 0, "wires_outer_layers": [{"atoms": 12, "spacing_from_the_partners_first_layer_A": 2.33}], "pairs_across_the_interface": {"Al-N": {"shortest_A": 3.82}, "Al-Ti": {"shortest_A": 2.82, "within_3.37_A": {"pairs_per_nm2": 31.1, "mean_A": 2.82}}, "Sc-N": {"shortest_A": 4.02}, "Sc-Ti": {"shortest_A": 3.0, "within_3.96_A": {"pairs_per_nm2": 10.4, "mean_A": 3.0}}}, "work_of_separation_J_m2": 3.97, "work_of_parting_one_layer_within_the_wire_J_m2": 2.72, "found_by": "learned potentials' searches over translations and the number of the wire's formula units, with the lowest forms relaxed in r²SCAN. The orientation and termination were chosen, and the interface was kept sharp."}, "in_the_perfect_crystal": [{"defect": "Cl in place of Al, with one Al vacancy", "searched": {"PET-MAD": {"starts": 30, "forms": 9, "paths": 36}, "r²SCAN": {"forms": 3, "paths": 2, "further_tops_looked_at": 4}}, "forms": [{"form": "A", "Cl": {"neighbours_A": {"Sc": [2.52, 2.52], "Al": [2.62, 2.63]}, "next_atom_beyond_those_A": 3.22, "Voronoi_volume_A3": 21.6, "from_the_nearest_Al_site_A": 1.38, "Bader_charge_e": -0.97}, "emptiest_Al_site_before_it_was_emptied": {"neighbours_A": {"Sc": [2.89, 2.89, 2.89, 2.89], "Al": [2.89, 2.89, 2.89, 2.89, 2.89, 2.89, 2.89, 2.89]}, "next_atom_beyond_those_A": 4.09, "Voronoi_volume_A3": 17.1}, "nearest_atom_to_that_site_now_A": 1.51, "Cl_to_that_A": 1.51, "over_the_lowest_form_eV": {"r²SCAN": 0.0}}, {"form": "B", "Cl": {"neighbours_A": {"Sc": [2.79, 2.81, 2.86, 2.88], "Al": [2.8, 2.82, 2.82, 2.83, 3.24, 3.25, 3.26, 3.26]}, "next_atom_beyond_those_A": 3.67, "Voronoi_volume_A3": 18.0, "from_the_nearest_Al_site_A": 0.37, "Bader_charge_e": -1.0}, "emptiest_Al_site_before_it_was_emptied": {"neighbours_A": {"Sc": [2.89, 2.89, 2.89, 2.89], "Al": [2.89, 2.89, 2.89, 2.89, 2.89, 2.89, 2.89, 2.89]}, "next_atom_beyond_those_A": 4.09, "Voronoi_volume_A3": 17.1}, "nearest_atom_to_that_site_now_A": 2.85, "Cl_to_that_A": 4.09, "over_the_lowest_form_eV": {"r²SCAN": 1.08}}], "main_hops": [{"hop": 1, "between_forms": ["B", "A"], "atoms_that_move_A": [["Al", 2.97], ["Cl", 1.66]], "Cl_at_the_top": {"neighbours_A": {"Al": [2.59, 2.8, 2.96, 3.16, 3.21], "Sc": [2.6, 2.75, 3.07]}, "next_atom_beyond_those_A": 3.28, "Voronoi_volume_A3": 19.3, "Bader_charge_e": -1.0}, "top_over_its_two_ends_eV": {"r²SCAN": [0.52, 1.6]}, "top_over_the_lowest_form_eV": {"r²SCAN": 1.6}}], "lowest_route_in_any_direction": {"hops_in_a_repeat": 5, "repeat_A": 4.09, "highest_hop": 1, "migration_barrier_eV": {"r²SCAN": 1.6, "PBEsol": 1.51, "RPBE": 1.41}}}], "at_the_interface": [{"defect": "Cl in place of Al, with one Al vacancy", "searched": {"PET-MAD": {"starts": 50, "forms": 19, "paths": 66}, "r²SCAN": {"forms": 4, "paths": 5}}, "forms": [{"form": "A", "Cl": {"height_A": -3.79, "neighbours_A": {"Sc": [2.52, 2.54], "Al": [2.58]}, "next_atom_beyond_those_A": 2.91, "Voronoi_volume_A3": 20.7, "from_the_nearest_Al_site_A": 0.8}, "emptiest_Al_site_before_it_was_emptied": {"height_A": -3.58, "neighbours_A": {"Sc": [2.83, 2.87, 2.89, 2.89], "Al": [2.85, 2.85, 2.91, 2.91, 2.93, 2.93, 2.96, 2.96]}, "next_atom_beyond_those_A": 4.08, "Voronoi_volume_A3": 17.2}, "nearest_atom_to_that_site_now_A": 2.17, "Cl_to_that_A": 2.17, "over_the_lowest_form_eV": {"r²SCAN": 0.0}}, {"form": "B", "Cl": {"height_A": -3.54, "neighbours_A": {"Sc": [2.56, 2.67, 3.08, 3.11], "Al": [2.61, 2.85, 3.05]}, "next_atom_beyond_those_A": 3.25, "Voronoi_volume_A3": 20.8, "from_the_nearest_Al_site_A": 0.69}, "emptiest_Al_site_before_it_was_emptied": {"height_A": -3.58, "neighbours_A": {"Sc": [2.83, 2.87, 2.89, 2.89], "Al": [2.85, 2.85, 2.91, 2.91, 2.93, 2.93, 2.96, 2.96]}, "next_atom_beyond_those_A": 4.08, "Voronoi_volume_A3": 17.2}, "nearest_atom_to_that_site_now_A": 2.19, "Cl_to_that_A": 2.19, "over_the_lowest_form_eV": {"r²SCAN": 0.05}}, {"form": "C", "Cl": {"height_A": -3.76, "neighbours_A": {"Sc": [2.69, 2.75, 2.76, 2.78], "Al": [2.9, 2.9, 3.01, 3.06, 3.14, 3.16, 3.25, 3.28]}, "next_atom_beyond_those_A": 3.83, "Voronoi_volume_A3": 18.1, "from_the_nearest_Al_site_A": 0.28}, "emptiest_Al_site_before_it_was_emptied": {"height_A": -3.58, "neighbours_A": {"Sc": [2.83, 2.87, 2.89, 2.89], "Al": [2.85, 2.85, 2.91, 2.91, 2.93, 2.93, 2.96, 2.96]}, "next_atom_beyond_those_A": 4.08, "Voronoi_volume_A3": 17.2}, "nearest_atom_to_that_site_now_A": 2.59, "Cl_to_that_A": 4.88, "over_the_lowest_form_eV": {"r²SCAN": 0.6}}, {"form": "D", "Cl": {"height_A": -3.82, "neighbours_A": {"Sc": [2.66, 2.72, 2.79, 2.84], "Al": [2.82, 2.85, 2.92, 3.14, 3.23, 3.24, 3.35, 3.36]}, "next_atom_beyond_those_A": 3.66, "Voronoi_volume_A3": 18.2, "from_the_nearest_Al_site_A": 0.44}, "emptiest_Al_site_before_it_was_emptied": {"height_A": -3.58, "neighbours_A": {"Sc": [2.83, 2.87, 2.89, 2.89], "Al": [2.85, 2.85, 2.91, 2.91, 2.93, 2.93, 2.96, 2.96]}, "next_atom_beyond_those_A": 4.08, "Voronoi_volume_A3": 17.2}, "nearest_atom_to_that_site_now_A": 2.33, "Cl_to_that_A": 5.44, "over_the_lowest_form_eV": {"r²SCAN": 0.63}}], "main_hops": [{"hop": 1, "between_forms": ["B", "B"], "atoms_that_move_A": [["Cl", 1.51]], "Cl_at_the_top": {"height_A": -3.39, "neighbours_A": {"Sc": [2.49, 2.62], "Al": [2.52, 2.7]}, "next_atom_beyond_those_A": 3.22, "Voronoi_volume_A3": 21.7}, "top_over_its_two_ends_eV": {"r²SCAN": [0.03, 0.03]}, "top_over_the_lowest_form_eV": {"r²SCAN": 0.08}}, {"hop": 2, "between_forms": ["D", "C"], "atoms_that_move_A": [["Al", 2.84]], "Al_at_the_top": {"height_A": -3.32, "neighbours_A": {"Al": [2.52, 2.54, 3.03, 3.03], "Sc": [2.8, 2.83]}, "next_atom_beyond_those_A": 3.43, "Voronoi_volume_A3": 21.9}, "top_over_its_two_ends_eV": {"r²SCAN": [0.97, 1.0]}, "top_over_the_lowest_form_eV": {"r²SCAN": 1.6}}, {"hop": 3, "between_forms": ["D", "C"], "atoms_that_move_A": [["Al", 2.84]], "Al_at_the_top": {"height_A": -3.95, "neighbours_A": {"Al": [2.51, 2.57, 2.9, 2.92], "Sc": [2.74, 2.84]}, "next_atom_beyond_those_A": 3.61, "Voronoi_volume_A3": 21.6}, "top_over_its_two_ends_eV": {"r²SCAN": [1.04, 1.07]}, "top_over_the_lowest_form_eV": {"r²SCAN": 1.67}}], "lowest_route_along_[10-1]": {"hops_in_a_repeat": 12, "repeat_A": {"[10-1]": 2.89, "[-12-1]": 5.01}, "highest_hop": 3, "migration_barrier_eV": {"r²SCAN": 1.67, "PBEsol": 1.5, "RPBE": 1.45}}, "lowest_route_along_[-12-1]": {"hops_in_a_repeat": 12, "repeat_A": {"[10-1]": 2.89, "[-12-1]": 5.01}, "highest_hop": 3, "migration_barrier_eV": {"r²SCAN": 1.67, "PBEsol": 1.5, "RPBE": 1.45}}}], "result": {"in the perfect crystal": {"migration_barrier_eV": {"r²SCAN": 1.6, "PBEsol": 1.51, "RPBE": 1.41}}, "along [10-1]": {"migration_barrier_eV": {"r²SCAN": 1.67, "PBEsol": 1.5, "RPBE": 1.45}}, "along [-12-1]": {"migration_barrier_eV": {"r²SCAN": 1.67, "PBEsol": 1.5, "RPBE": 1.45}}, "segregation_energy_eV_negative_if_bound": {"r²SCAN": -0.01, "PBEsol": 0.02, "RPBE": 0.04}, "easiest_top_over_the_lowest_state_in_the_perfect_crystal_eV": {"r²SCAN": 1.66, "PBEsol": 1.52, "RPBE": 1.5}, "easiest_direction_less_the_perfect_crystal_eV": {"r²SCAN": 0.07, "PBEsol": -0.01, "RPBE": 0.04}, "agreement": "In r²SCAN the migration barrier is higher along the interface. In PBEsol and RPBE the difference is within 0.05 eV of zero. They span 0.08 eV, or 114% of the largest.", "with_the_segregation_energy_counted": {"about": "That difference plus the segregation energy is the change in the activation energy of the flux that this defect carries, while it's dilute and in equilibrium with the perfect crystal. A strongly bound one soon fills its sites, and then gains less. Another defect may carry more.", "easiest_direction_less_the_perfect_crystal_eV": {"r²SCAN": 0.06, "PBEsol": 0.01, "RPBE": 0.08}, "agreement": "In r²SCAN and RPBE that flux has a higher activation energy along the interface. In PBEsol the difference is within 0.05 eV of zero. They span 0.07 eV, or 88% of the largest."}, "log10_rates": {"about": "The common logarithm of (kT/h) exp(−E/kT), per second, with that migration barrier as E. The prefactor is assumed, and entropies and correlation are left out, so it may be off by a few powers of ten. It's for a defect that is already there.", "at_100_C": {"easiest direction": {"r²SCAN": -9.7, "PBEsol": -7.4, "RPBE": -6.7, "spread": 3.0}, "perfect crystal": {"r²SCAN": -8.7, "PBEsol": -7.5, "RPBE": -6.2, "spread": 2.5}}, "at_400_C": {"easiest direction": {"r²SCAN": 0.6, "PBEsol": 1.9, "RPBE": 2.3, "spread": 1.7}, "perfect crystal": {"r²SCAN": 1.2, "PBEsol": 1.8, "RPBE": 2.6, "spread": 1.4}}}}, "structures": {"of": "Cl in place of Al, with one Al vacancy, at the interface, relaxed in r²SCAN", "cell_A": [[8.6688, 5.0049, 0.0], [-8.6688, 5.0049, 0.0], [0.0, 0.0, 23.9776]], "interface_at_z_A": 11.99, "symbols": "Sc N N N N Ti Ti Ti Ti Sc N N N N Ti Ti Ti Ti Sc N N N N Ti Ti Ti Ti Al Al Al Al Al Al Al Al Al Sc Sc Sc Sc Sc Ti Ti Ti Ti N N N N Ti Ti Ti Ti N N N N Ti Ti Ti Ti Sc Sc Sc Sc Sc Ti Ti Ti Ti N N N N Ti Ti Ti Ti N N N N Ti Ti Ti Ti Sc Sc Sc Sc Sc Ti Ti Ti Ti N N N N Ti Ti Ti Ti N N N N Ti Ti Ti Ti Al Al Al Al Al Al Al Al Al Al Al Al Al Al Al Al Al Al Al Al Al Al Al Al Al Al Al Al Al Al Al Al Al Al Al Al Al Al Al Al Al Al Al Cl", "lowest_form_A": [[1.44, 4.17, 23.0], [1.44, 0.84, 19.34], [2.9, 3.34, 19.35], [4.33, 0.85, 19.35], [-0.01, 3.34, 19.35], [0.01, 0.01, 20.51], [1.44, 2.5, 20.51], [2.88, 0.01, 20.51], [-1.45, 2.51, 20.58], [-1.45, 9.18, 23.0], [-1.45, 5.84, 19.34], [0.01, 8.34, 19.35], [1.44, 5.85, 19.35], [-2.9, 8.34, 19.35], [-2.88, 5.01, 20.51], [-1.45, 7.5, 20.51], [-0.01, 5.01, 20.51], [-4.34, 7.51, 20.58], [4.33, 9.18, 23.0], [4.33, 5.84, 19.34], [5.79, 8.34, 19.35], [7.22, 5.85, 19.35], [2.88, 8.34, 19.35], [2.9, 5.01, 20.51], [4.33, 7.5, 20.51], [5.77, 5.01, 20.51], [1.44, 7.51, 20.58], [0.05, 1.64, 22.81], [-1.45, 4.23, 22.81], [2.84, 1.64, 22.81], [-2.84, 6.65, 22.81], [-4.34, 9.23, 22.81], [-0.05, 6.65, 22.81], [2.94, 6.65, 22.81], [1.44, 9.23, 22.81], [5.73, 6.65, 22.81], [-1.46, 2.5, 1.27], [1.41, 0.84, 3.67], [1.39, 4.18, 6.08], [-1.47, 2.51, 8.42], [1.45, 0.84, 10.69], [2.91, 0.01, 13.17], [-1.44, 2.5, 13.13], [5.79, 0.01, 13.16], [1.45, 2.52, 13.18], [1.45, 4.18, 14.34], [0.0, 1.68, 14.34], [-1.44, 4.17, 14.33], [2.9, 1.68, 14.34], [0.01, 3.35, 15.56], [4.34, 0.84, 15.56], [2.89, 3.34, 15.57], [1.45, 0.84, 15.56], [1.45, 2.51, 16.84], [0.0, 0.0, 16.84], [-1.44, 2.51, 16.84], [2.9, 0.01, 16.84], [0.0, 1.67, 18.12], [1.44, 4.18, 18.12], [2.89, 1.67, 18.12], [-1.44, 4.18, 18.12], [-4.35, 7.51, 1.28], [-1.48, 5.84, 3.66], [-1.49, 9.21, 6.01], [-4.36, 7.49, 8.43], [-1.4, 5.87, 10.5], [0.01, 5.01, 13.15], [-4.33, 7.51, 13.12], [2.89, 5.01, 13.19], [-1.43, 7.52, 13.16], [-1.44, 9.18, 14.34], [-2.89, 6.68, 14.33], [-4.32, 9.17, 14.34], [0.02, 6.68, 14.33], [-2.88, 8.35, 15.56], [1.45, 5.84, 15.56], [0.0, 8.35, 15.57], [-1.44, 5.84, 15.56], [-1.44, 7.51, 16.84], [-2.88, 5.01, 16.84], [-4.33, 7.51, 16.84], [0.0, 5.01, 16.84], [-2.89, 6.68, 18.12], [-1.44, 9.18, 18.12], [-0.0, 6.68, 18.12], [-4.33, 9.18, 18.12], [1.43, 7.51, 1.27], [4.29, 5.83, 3.66], [4.26, 9.15, 6.04], [1.4, 7.46, 8.44], [4.35, 5.84, 10.69], [5.79, 5.0, 13.18], [1.46, 7.52, 13.13], [8.67, 5.0, 13.18], [4.35, 7.52, 13.17], [4.35, 9.18, 14.33], [2.9, 6.68, 14.34], [1.46, 9.18, 14.34], [5.79, 6.68, 14.34], [2.9, 8.35, 15.56], [7.23, 5.84, 15.57], [5.78, 8.35, 15.56], [4.34, 5.84, 15.57], [4.34, 7.51, 16.84], [2.89, 5.01, 16.84], [1.45, 7.51, 16.84], [5.78, 5.01, 16.84], [2.89, 6.68, 18.12], [4.34, 9.18, 18.12], [5.78, 6.68, 18.12], [1.45, 9.18, 18.12], [2.86, 0.01, 1.3], [1.43, 2.48, 1.3], [0.0, 0.02, 1.29], [2.86, 3.33, 3.67], [4.3, 0.85, 3.68], [-0.03, 3.33, 3.66], [-0.04, 1.7, 6.06], [-1.56, 4.09, 5.92], [2.87, 1.69, 6.03], [1.42, 2.51, 8.43], [2.89, 4.96, 8.44], [2.86, 3.36, 10.89], [4.38, 0.82, 10.88], [0.05, 3.36, 10.89], [-0.03, 5.01, 1.3], [-1.46, 7.48, 1.29], [-2.89, 5.02, 1.3], [-0.04, 8.37, 3.62], [1.41, 5.83, 3.65], [-2.94, 8.34, 3.67], [-2.9, 6.67, 6.07], [-4.35, 9.14, 6.04], [-0.03, 6.78, 5.89], [-2.87, 9.94, 8.42], [-0.09, 9.94, 8.44], [-0.04, 8.38, 10.91], [1.5, 5.79, 10.94], [-2.84, 8.37, 10.87], [5.74, 5.01, 1.3], [4.31, 7.48, 1.29], [2.89, 5.01, 1.3], [5.73, 8.33, 3.65], [7.19, 5.86, 3.66], [2.84, 8.33, 3.67], [2.82, 6.65, 6.06], [1.37, 9.16, 6.07], [5.74, 6.66, 6.02], [2.8, 10.0, 8.38], [4.3, 7.47, 8.39], [5.52, 9.93, 8.43], [5.79, 8.4, 10.87], [7.22, 5.81, 10.89], [2.96, 8.39, 10.86], [-0.35, 5.67, 8.2]], "top_of_the_easiest_route_A": [[1.44, 4.17, 23.0], [1.44, 0.84, 19.34], [2.9, 3.34, 19.35], [4.33, 0.85, 19.35], [-0.01, 3.34, 19.35], [0.01, 0.01, 20.51], [1.44, 2.5, 20.51], [2.88, 0.01, 20.51], [-1.45, 2.51, 20.58], [-1.45, 9.18, 23.0], [-1.45, 5.84, 19.34], [0.01, 8.34, 19.35], [1.44, 5.85, 19.35], [-2.9, 8.34, 19.35], [-2.88, 5.01, 20.51], [-1.45, 7.5, 20.51], [-0.01, 5.01, 20.51], [-4.34, 7.51, 20.58], [4.33, 9.18, 23.0], [4.33, 5.84, 19.34], [5.79, 8.34, 19.35], [7.22, 5.85, 19.35], [2.88, 8.34, 19.35], [2.9, 5.01, 20.51], [4.33, 7.5, 20.51], [5.77, 5.01, 20.51], [1.44, 7.51, 20.58], [0.05, 1.64, 22.81], [-1.45, 4.23, 22.81], [2.84, 1.64, 22.81], [-2.84, 6.65, 22.81], [-4.34, 9.23, 22.81], [-0.05, 6.65, 22.81], [2.94, 6.65, 22.81], [1.44, 9.23, 22.81], [5.73, 6.65, 22.81], [-1.46, 2.52, 1.26], [1.44, 0.86, 3.65], [1.36, 4.21, 6.11], [-1.36, 2.66, 8.38], [1.42, 0.82, 10.71], [2.9, 0.0, 13.18], [-1.44, 2.49, 13.13], [5.79, -0.0, 13.17], [1.45, 2.51, 13.19], [1.44, 4.17, 14.34], [-0.0, 1.67, 14.34], [-1.44, 4.16, 14.33], [2.9, 1.67, 14.35], [0.0, 3.34, 15.57], [4.34, 0.83, 15.57], [2.89, 3.34, 15.58], [1.45, 0.83, 15.57], [1.44, 2.5, 16.85], [0.0, 0.0, 16.85], [-1.44, 2.5, 16.84], [2.89, 0.0, 16.84], [0.0, 1.67, 18.12], [1.44, 4.17, 18.12], [2.89, 1.67, 18.12], [-1.44, 4.18, 18.12], [-4.34, 7.52, 1.27], [-1.47, 5.88, 3.64], [-1.48, 9.25, 6.04], [-4.36, 7.52, 8.44], [-1.42, 5.8, 10.5], [0.01, 5.0, 13.16], [-4.33, 7.5, 13.15], [2.89, 5.0, 13.19], [-1.44, 7.5, 13.18], [-1.44, 9.17, 14.34], [-2.89, 6.67, 14.34], [-4.33, 9.17, 14.35], [0.01, 6.67, 14.34], [-2.88, 8.34, 15.57], [1.44, 5.84, 15.57], [0.0, 8.34, 15.57], [-1.44, 5.84, 15.56], [-1.44, 7.51, 16.84], [-2.89, 5.0, 16.84], [-4.33, 7.51, 16.85], [0.0, 5.01, 16.84], [-2.89, 6.68, 18.12], [-1.44, 9.18, 18.12], [-0.0, 6.68, 18.12], [-4.33, 9.18, 18.12], [1.44, 7.53, 1.27], [4.3, 5.85, 3.63], [4.3, 9.17, 6.04], [1.32, 7.42, 8.41], [4.33, 5.82, 10.69], [5.79, 5.0, 13.17], [1.46, 7.52, 13.14], [8.66, 4.99, 13.17], [4.35, 7.52, 13.15], [4.34, 9.17, 14.33], [2.89, 6.68, 14.34], [1.45, 9.17, 14.34], [5.79, 6.67, 14.34], [2.9, 8.34, 15.57], [7.23, 5.83, 15.57], [5.78, 8.34, 15.56], [4.34, 5.84, 15.56], [4.34, 7.51, 16.84], [2.89, 5.01, 16.85], [1.45, 7.51, 16.84], [5.78, 5.01, 16.84], [2.89, 6.68, 18.12], [4.34, 9.18, 18.12], [5.78, 6.68, 18.12], [1.44, 9.18, 18.12], [2.87, 0.03, 1.3], [1.44, 2.5, 1.3], [0.02, 0.04, 1.27], [2.86, 3.36, 3.67], [4.31, 0.88, 3.67], [-0.02, 3.36, 3.65], [0.0, 1.72, 6.04], [-1.56, 4.18, 5.87], [2.9, 1.7, 6.02], [1.48, 2.46, 8.42], [2.73, 4.9, 8.55], [2.87, 3.34, 10.92], [4.34, 0.79, 10.92], [0.08, 3.33, 10.94], [-0.02, 5.03, 1.29], [-1.45, 7.5, 1.29], [-2.88, 5.04, 1.28], [-0.02, 8.4, 3.62], [1.42, 5.86, 3.65], [-2.94, 8.36, 3.68], [-2.89, 6.71, 6.11], [-4.38, 9.18, 6.03], [-0.01, 6.83, 5.86], [-1.64, 8.01, 8.55], [-0.03, 10.08, 8.38], [-0.05, 8.32, 10.9], [1.49, 5.8, 10.94], [-2.87, 8.34, 10.95], [5.75, 5.03, 1.29], [4.32, 7.49, 1.28], [2.9, 5.03, 1.29], [5.73, 8.38, 3.6], [7.22, 5.86, 3.62], [2.84, 8.35, 3.67], [2.82, 6.66, 6.05], [1.42, 9.19, 6.04], [5.91, 6.78, 5.82], [2.76, 9.97, 8.37], [4.89, 6.21, 8.04], [5.4, 9.87, 8.49], [5.77, 8.35, 10.86], [7.2, 5.78, 10.83], [2.94, 8.38, 10.86], [-0.36, 5.21, 8.18]]}, "run_times": ["search for forms and paths on the learned potential PET-MAD (155 atoms): 721 s on 16 vCPUs (AMD EPYC).", "force constants on the learned potential PET-MAD, from which DFT's optimiser starts, 4 runs (155 atoms): 52 to 169 s each on 8 vCPUs (AMD EPYC, Intel Xeon).", "r²SCAN relaxations of forms, paths and saddles in the DFT code, 4 runs (155 atoms): 13 to 79 s each on one H100.", "search for forms and paths on the learned potential PET-MAD, 9 runs (107 to 155 atoms): 2 to 371 s each on 8 vCPUs (AMD EPYC, Intel Xeon).", "r²SCAN single point, with a search for lower electronic states, in the DFT code, 7 runs (155 atoms): 39 to 42 s each on one H100.", "PBEsol stresses of the perfect crystal, for its lattice, in the DFT code (4 atoms): 5 s on 16 vCPUs (AMD EPYC).", "PBEsol single point, with a search for lower electronic states, in the DFT code, 3 runs (155 atoms): 22 s each on one H100.", "RPBE stresses of the perfect crystal, for its lattice, in the DFT code (4 atoms): 5 s on 16 vCPUs (AMD EPYC).", "RPBE single point, with a search for lower electronic states, in the DFT code, 3 runs (155 atoms): 22 to 25 s each on one H100.", "r²SCAN single point, with a search for lower electronic states, in the DFT code (156 atoms): 36 s on one H200.", "PBEsol single point, with a search for lower electronic states, in the DFT code (156 atoms): 19 s on one H200.", "RPBE single point, with a search for lower electronic states, in the DFT code (156 atoms): 25 s on one H200.", "r²SCAN relaxations of forms, paths and saddles in the DFT code, 6 runs (107 atoms): 58 to 524 s each on 8 vCPUs (AMD EPYC, AMD EPYC 9755, Intel Xeon).", "r²SCAN single point, with a search for lower electronic states, in the DFT code, 4 runs (107 to 108 atoms): 396 to 530 s each on 8 vCPUs (AMD EPYC, AMD EPYC 9755, Intel Xeon).", "PBEsol single point, with a search for lower electronic states, in the DFT code, 3 runs (107 to 108 atoms): 115 to 172 s each on 8 vCPUs (AMD EPYC, AMD EPYC 9755).", "RPBE single point, with a search for lower electronic states, in the DFT code, 3 runs (107 to 108 atoms): 118 to 178 s each on 8 vCPUs (AMD EPYC, AMD EPYC 9755, Intel Xeon 6975P-C)."]}